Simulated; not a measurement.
{"material": "P6₃mc AlN(11-20) on R-3m KHoS₂(10-14)", "family": "junctions of semiconductors and insulators", "design": {"substrate": "KHoS2", "film": "AlN", "fit": 1}, "method": "One abrupt interface between two stoichiometric slabs in vacuum, at 0 K, with the film strained to the substrate. Indices are on the axes of each space group's standard setting. Each crystal was relaxed beforehand in r²SCAN+rVV10 in VASP. The learned potential PET-MAD ranked its faces and endings, and with D3 chose the arrangement, and but for magnetic metals and some other magnets set the film's thinning and inner displacements and each slab's far face, which DFT holds as they are. r²SCAN+rVV10 in our DFT code (PAW, 480 eV, dipole correction) relaxed up to 6 Å on each side of the interface, and the same atoms of each slab alone, for up to three pairs of endings. The values are those of the pair with the highest work of separation less the cost of its two cuts, which is the potential's less what the bare slabs gain in DFT. Band edges are those of the unstrained bulk crystals in HSE06, plus any spin–orbit shift from r²SCAN in VASP, lined up by the atoms' potentials in each slab's middle, and followed to the interface along any field there.", "check_against_measurements": {"summary": "The valence offsets were compared with published measurements on 103 pairs, whatever face was measured, and the conduction offsets on 40, many of them derived from measured gaps. They were 0.91 and 0.93 eV off (root mean square). Half of the valence offsets were within 0.38 eV, but 19 missed by over 1 eV, and the worst by 3.9 eV. Sorted afterwards, those with a face that is said to be made neutral by a partly filled plane, or with a warning of a field, did no better than predicting no change, and those with a gap of over 6 eV were about 1.2 eV off. The work and the dipole are unchecked. About a fifth of the library was added after this comparison: most of its magnets, ordered alloys and semimetals, every crystal of over 24 atoms, and those with Pr, Nd or a noble gas.", "properties": {"valence offset": {"bar": "missed, with a mean error in a change of 0.92 eV, against a bar of 0.35 and 1.76 for predicting no change", "least_change_taken_as_resolved": "0.95 eV"}, "conduction offset": {"bar": "missed, with a mean error in a change of 0.70 eV, against a bar of 0.35 and 1.42 for predicting no change", "least_change_taken_as_resolved": "0.95 eV"}}}, "known_limit": "Where our DFT code holds a lanthanide's 4f shell in the core, it uses pslibrary's PAW files with an added f projector. That projector was set by agreement with VASP, so a repeat in VASP isn't wholly independent.", "warnings": ["The 4f electrons of Ho are held in the core, as for a trivalent atom, by pslibrary's PAW files with an added f projector that was set by agreement with VASP.", "Nothing tests how far the two crystals would react in time, or whether this interface could be grown. Other faces, endings or oxygen contents can give very different values."], "substrate": {"formula": "KHoS2", "space_group": "R-3m", "lattice_lengths_A": [4.0, 4.0, 21.816], "face": "(10-14)", "cells_in_the_ending": 1, "outer_planes_before_relaxing": "KHoS, S at 0.4 Å, KHoS at 3.0 Å", "on_the_relaxed_bare_face": "each element's outermost atom lies at a depth of 0.0 Å for K, 0.0 Å for S and 0.4 Å for Ho", "hse06_gap_eV": 3.18, "r2scan_rvv10_gap_without_spin_orbit_coupling_eV": 2.65, "spin_orbit_coupling_included": true, "bare_ionisation_energy_eV": 5.36, "bare_electron_affinity_eV": 2.18}, "film": {"formula": "AlN", "space_group": "P6_3mc", "lattice_lengths_A": [3.102, 3.102, 4.972], "face": "(11-20)", "cells_in_the_ending": 1, "outer_planes_before_relaxing": "Al₂N₂, Al₂N₂ at 1.6 Å", "on_the_relaxed_bare_face": "each element's outermost atom lies at a depth of 0.0 Å for N and 0.2 Å for Al", "note": "The lattice lengths are the unstrained crystal's, and the bare levels the strained film's.", "hse06_gap_eV": 5.64, "r2scan_rvv10_gap_without_spin_orbit_coupling_eV": 4.88, "spin_orbit_coupling_included": false, "bare_ionisation_energy_eV": 6.74, "bare_electron_affinity_eV": 1.1}, "fit": "4 cells of AlN(11-20) on 3 of KHoS₂(10-14), with [0001] along [3-2-1-1], in 103.4 Å² and 276 atoms; the film is strained by +1.6% and −4.8% in the plane and +1.2% along its normal", "values": {"valence_offset_eV": -0.55, "conduction_offset_eV": 1.92, "work_of_separation_J_per_m2": 0.88, "shortest_distance_across_A": 2.32, "interface_dipole_eV": 0.84, "alignment": "straddling (type I), with the lower conduction edge in KHoS₂ and the higher valence edge in KHoS₂"}, "standard_errors": {}, "definitions": {"valence_offset_eV": "The film's valence edge less the substrate's.", "conduction_offset_eV": "The film's conduction edge less the substrate's.", "work_of_separation_J_per_m2": "The energy to part the interface into two relaxed slabs, with the film still strained.", "shortest_distance_across_A": "The shortest distance between an atom of the substrate and one of the film.", "interface_dipole_eV": "How far joining raises the film's levels against the substrate's, from where a common vacuum level puts them."}, "search": ["the learned potential PET-MAD, with D3's dispersion, relaxed 32 placings, and has a work of separation of 0.91 J/m² for this one", "KHoS₂ ends, before relaxing and in one cell of its face, in KHoS, S at 0.4 Å, KHoS at 3.0 Å", "AlN ends, before relaxing and in one cell of its face, in Al₂N₂, Al₂N₂ at 1.6 Å", "the potential has no spin, and was given Y in place of Ho"], "other_endings": [], "bonding": "shortest distance across 2.32 Å (N–Ho, the film's atom first); contacts within 1.17 times their covalent radii and 0.7 Å of both atoms' shortest: N–Ho 2.9 per nm² at 2.32–2.51 Å, Al–S 3.9 per nm² at 2.38–2.57 Å, Al–K 2.9 per nm² at 3.00–3.29 Å, Al–Ho 1.0 per nm² at 3.07 Å, N–K 3.9 per nm² at 3.10–3.16 Å", "structure": {"cell_A": [[4.0, 8.615, 0.0], [-7.999, 8.615, 0.0], [0.0, 0.0, 51.2]], "symbols": "S K Ho S S K Ho S S K Ho S S K Ho S S K Ho S S K Ho S S K Ho S S K Ho S S K Ho S S K Ho S S K Ho S S K Ho S S K Ho S S K Ho S S K Ho S S K Ho S S K Ho S S K Ho S S K Ho S S K Ho S S K Ho S Al Al N N Al Al N N Al Al N N Al Al N N Al Al N N Al Al N N Al Al N N Al Al N N Al Al N N Al Al N N Al Al N N Al Al N N Al Al N N Al Al N N Al Al N N Al Al N N Al Al N N Al Al N N Al Al N N Al Al N N Al Al N N Al Al N N Al Al N N Al Al N N Al Al N N Al Al N N Al Al N N Al Al N N Al Al N N Al Al N N Al Al N N Al Al N N Al Al N N Al Al N N Al Al N N Al Al N N Al Al N N Al Al N N Al Al N N Al Al N N Al Al N N Al Al N N Al Al N N Al Al N N Al Al N N Al Al N N Al Al N N Al Al N N", "substrate_atoms": 84, "positions_from_the_learned_potential_A": [[-6.0, 8.48, 6.88], [-3.99, 6.0, 6.88], [0.0, 10.22, 7.26], [-2.0, 12.14, 7.23], [0.0, 10.34, 9.91], [-6.0, 7.89, 9.98], [-2.0, 12.26, 9.98], [-4.0, 5.49, 10.16], [-2.0, 12.24, 12.76], [-0.0, 9.8, 12.94], [-4.0, 5.49, 12.94], [-6.0, 7.36, 13.13], [-4.0, 5.49, 15.68], [-2.0, 11.66, 15.87], [-6.0, 7.35, 15.87], [-0.0, 9.22, 16.05], [-6.0, 7.34, 18.61], [-4.0, 4.9, 18.79], [0.0, 9.21, 18.79], [-2.0, 11.07, 18.97], [0.03, 9.2, 21.56], [-6.03, 6.71, 21.77], [-2.0, 11.05, 21.71], [-3.99, 4.31, 21.88], [-1.95, 10.88, 24.41], [-4.18, 8.57, 24.52], [-0.04, 12.82, 24.65], [-2.18, 14.54, 24.94], [2.0, 8.48, 6.88], [-3.99, 14.62, 6.88], [-4.0, 10.22, 7.26], [-6.0, 12.14, 7.23], [-4.0, 10.34, 9.91], [2.0, 7.89, 9.98], [-6.0, 12.26, 9.98], [-4.0, 14.11, 10.16], [-6.0, 12.24, 12.76], [-4.0, 9.8, 12.94], [-4.0, 14.11, 12.94], [2.0, 7.36, 13.13], [-4.0, 14.1, 15.68], [-6.0, 11.66, 15.87], [2.0, 7.35, 15.87], [-4.0, 9.22, 16.05], [2.0, 7.34, 18.61], [-4.0, 13.52, 18.79], [-4.0, 9.21, 18.79], [-6.0, 11.07, 18.97], [-4.04, 9.19, 21.54], [2.01, 6.75, 21.65], [-6.01, 11.15, 21.74], [-3.98, 12.92, 22.0], [-6.11, 11.21, 24.48], [-0.0, 0.02, 24.58], [-4.0, 12.71, 24.87], [1.71, 6.48, 24.57], [-2.0, 8.48, 6.88], [0.01, 6.0, 6.88], [0.0, 1.61, 7.26], [-2.0, 3.52, 7.23], [0.0, 1.72, 9.91], [-2.0, 7.89, 9.98], [-2.0, 3.64, 9.98], [-0.0, 5.49, 10.16], [-2.0, 3.63, 12.76], [-0.0, 1.19, 12.94], [-0.0, 5.49, 12.94], [-2.0, 7.36, 13.13], [-0.0, 5.49, 15.68], [-2.0, 3.04, 15.87], [-2.0, 7.35, 15.87], [-0.0, 0.6, 16.05], [-2.0, 7.34, 18.61], [-0.0, 4.9, 18.79], [-0.0, 0.59, 18.79], [-2.0, 2.46, 18.97], [0.01, 0.59, 21.56], [-2.01, 6.81, 21.79], [-1.98, 2.46, 21.73], [-0.06, 4.37, 21.85], [-1.88, 2.56, 24.68], [-0.01, 8.77, 24.91], [-0.09, 4.61, 24.66], [-2.3, 6.23, 24.97], [-6.45, 9.83, 44.15], [0.93, 9.22, 44.15], [-7.35, 8.31, 44.32], [0.33, 7.55, 44.32], [-1.05, 2.42, 42.8], [3.6, 8.18, 42.8], [2.14, 9.35, 42.76], [2.82, 6.48, 42.76], [-6.55, 9.96, 41.18], [1.1, 9.24, 41.18], [-7.36, 8.27, 41.2], [0.32, 7.54, 41.2], [-1.06, 2.42, 39.62], [3.6, 8.17, 39.62], [2.14, 9.34, 39.62], [2.81, 6.47, 39.62], [-6.56, 9.96, 38.06], [1.11, 9.24, 38.06], [-7.36, 8.26, 38.06], [0.31, 7.54, 38.06], [-1.06, 2.42, 36.49], [3.6, 8.16, 36.49], [2.14, 9.34, 36.49], [2.81, 6.47, 36.49], [-6.56, 9.96, 34.92], [1.11, 9.24, 34.92], [-7.36, 8.26, 34.92], [0.31, 7.54, 34.92], [-1.06, 2.42, 33.35], [3.6, 8.16, 33.35], [2.14, 9.34, 33.35], [2.81, 6.47, 33.35], [-6.56, 9.96, 31.81], [1.09, 9.24, 31.78], [-7.35, 8.26, 31.82], [0.31, 7.54, 31.76], [-1.1, 2.43, 30.17], [3.56, 8.16, 30.32], [2.09, 9.33, 30.18], [2.79, 6.46, 30.26], [-6.59, 9.93, 28.74], [1.04, 9.21, 28.56], [-7.31, 8.24, 28.83], [0.33, 7.46, 28.5], [-1.11, 2.2, 27.08], [3.48, 8.08, 27.5], [2.12, 9.17, 27.08], [-4.96, 15.0, 27.18], [-4.45, 14.14, 44.15], [-1.07, 4.92, 44.15], [-5.35, 12.61, 44.32], [-1.67, 3.25, 44.32], [0.95, 6.73, 42.8], [1.6, 3.87, 42.8], [0.14, 5.04, 42.76], [0.82, 2.17, 42.76], [-4.55, 14.27, 41.18], [-0.9, 4.94, 41.18], [-5.36, 12.57, 41.2], [-1.68, 3.23, 41.2], [0.94, 6.73, 39.62], [1.6, 3.86, 39.62], [0.14, 5.03, 39.62], [0.81, 2.16, 39.62], [-4.56, 14.27, 38.06], [-0.89, 4.93, 38.06], [-5.36, 12.57, 38.06], [-1.69, 3.24, 38.06], [0.94, 6.73, 36.49], [1.6, 3.86, 36.49], [0.14, 5.03, 36.49], [0.81, 2.16, 36.49], [-4.56, 14.27, 34.92], [-0.89, 4.93, 34.92], [-5.36, 12.57, 34.92], [-1.69, 3.24, 34.92], [0.94, 6.73, 33.35], [1.6, 3.86, 33.35], [0.14, 5.03, 33.35], [0.81, 2.16, 33.35], [-4.56, 14.26, 31.81], [-0.9, 4.93, 31.77], [-5.35, 12.57, 31.8], [-1.7, 3.23, 31.77], [0.92, 6.72, 30.17], [1.56, 3.85, 30.28], [0.11, 5.02, 30.17], [0.77, 2.17, 30.28], [-4.52, 14.22, 28.73], [-0.88, 4.93, 28.53], [-5.41, 12.56, 28.71], [-1.72, 3.23, 28.53], [1.23, 6.55, 27.0], [1.41, 3.62, 27.34], [0.24, 4.95, 26.97], [0.69, 2.0, 27.21], [-1.45, 7.68, 44.15], [-6.07, 7.07, 44.15], [-2.35, 6.15, 44.32], [-2.67, 14.02, 44.32], [-4.05, 8.88, 42.8], [-3.4, 6.03, 42.8], [-4.86, 7.19, 42.76], [-0.18, 12.94, 42.76], [-1.55, 7.81, 41.18], [-5.9, 7.09, 41.18], [-2.36, 6.11, 41.2], [-2.68, 14.0, 41.2], [-4.06, 8.88, 39.62], [-3.39, 6.01, 39.62], [-4.85, 7.19, 39.62], [-0.19, 12.93, 39.62], [-1.56, 7.8, 38.06], [-5.89, 7.09, 38.06], [-2.36, 6.11, 38.06], [-2.69, 14.01, 38.06], [-4.06, 8.88, 36.49], [-3.39, 6.01, 36.49], [-4.86, 7.19, 36.49], [-0.19, 12.93, 36.49], [-1.56, 7.8, 34.92], [-5.89, 7.09, 34.92], [-2.36, 6.11, 34.92], [-2.69, 14.01, 34.92], [-4.06, 8.88, 33.35], [-3.39, 6.01, 33.35], [-4.86, 7.19, 33.35], [-0.19, 12.93, 33.35], [-1.55, 7.8, 31.78], [-5.89, 7.08, 31.81], [-2.35, 6.11, 31.78], [-2.69, 14.0, 31.79], [-4.02, 8.9, 30.3], [-3.35, 6.02, 30.19], [-4.8, 7.21, 30.29], [-0.15, 12.93, 30.17], [-1.52, 7.84, 28.53], [-5.86, 7.1, 28.76], [-2.32, 6.12, 28.57], [-2.65, 14.04, 28.76], [-3.97, 8.75, 27.5], [-3.4, 6.06, 27.06], [-4.81, 7.21, 27.25], [-0.22, 12.96, 26.97], [0.55, 11.99, 44.15], [-4.07, 11.38, 44.15], [-0.35, 10.46, 44.32], [-4.67, 9.71, 44.32], [-2.05, 13.19, 42.8], [-1.4, 10.33, 42.8], [-2.86, 11.5, 42.76], [-2.18, 8.63, 42.76], [0.45, 12.11, 41.18], [-3.9, 11.4, 41.18], [-0.36, 10.42, 41.2], [-4.68, 9.69, 41.2], [-2.06, 13.19, 39.62], [-1.4, 10.32, 39.62], [-2.85, 11.49, 39.62], [-2.19, 8.62, 39.62], [0.44, 12.11, 38.06], [-3.89, 11.4, 38.06], [-0.36, 10.42, 38.06], [-4.69, 9.7, 38.06], [-2.06, 13.19, 36.49], [-1.39, 10.32, 36.49], [-2.86, 11.49, 36.49], [-2.19, 8.62, 36.49], [0.44, 12.11, 34.92], [-3.89, 11.4, 34.92], [-0.36, 10.42, 34.92], [-4.69, 9.7, 34.92], [-2.06, 13.19, 33.35], [-1.39, 10.32, 33.35], [-2.86, 11.49, 33.35], [-2.19, 8.62, 33.35], [0.45, 12.12, 31.77], [-3.89, 11.41, 31.79], [-0.37, 10.42, 31.76], [-4.69, 9.72, 31.82], [-2.01, 13.18, 30.25], [-1.39, 10.32, 30.18], [-2.85, 11.5, 30.21], [-2.16, 8.61, 30.18], [0.42, 12.13, 28.54], [-3.91, 11.48, 28.65], [-0.41, 10.45, 28.52], [-4.71, 9.78, 28.76], [-2.02, 13.45, 27.13], [-1.71, 10.54, 27.09], [-3.03, 11.85, 27.03], [-2.24, 8.81, 27.09]], "relaxed_positions_A": [[-6.0, 8.48, 6.88], [-3.99, 6.0, 6.88], [0.0, 10.22, 7.26], [-2.0, 12.14, 7.23], [0.0, 10.34, 9.91], [-6.0, 7.89, 9.98], [-2.0, 12.26, 9.98], [-4.0, 5.49, 10.16], [-2.0, 12.24, 12.76], [0.0, 9.8, 12.94], [-4.0, 5.49, 12.94], [-6.0, 7.36, 13.13], [-4.0, 5.49, 15.68], [-2.0, 11.66, 15.87], [-6.0, 7.35, 15.87], [0.0, 9.22, 16.05], [-6.0, 7.34, 18.61], [-4.0, 4.9, 18.79], [0.0, 9.21, 18.79], [-2.0, 11.07, 18.97], [0.03, 9.21, 21.53], [-6.03, 6.71, 21.76], [-1.99, 11.05, 21.68], [-3.99, 4.3, 21.88], [-1.93, 10.9, 24.38], [-4.19, 8.58, 24.49], [-0.04, 12.82, 24.64], [-2.18, 14.54, 24.91], [2.0, 8.48, 6.88], [-3.99, 14.62, 6.88], [-4.0, 10.22, 7.26], [-6.0, 12.14, 7.23], [-4.0, 10.34, 9.91], [2.0, 7.89, 9.98], [-6.0, 12.26, 9.98], [-4.0, 14.11, 10.16], [-6.0, 12.24, 12.76], [-4.0, 9.8, 12.94], [-4.0, 14.11, 12.94], [2.0, 7.36, 13.13], [-4.0, 14.1, 15.68], [-6.0, 11.66, 15.87], [2.0, 7.35, 15.87], [-4.0, 9.22, 16.05], [2.0, 7.34, 18.61], [-4.0, 13.52, 18.79], [-4.0, 9.21, 18.79], [-6.0, 11.07, 18.97], [-4.04, 9.21, 21.52], [2.01, 6.75, 21.63], [-6.01, 11.15, 21.73], [-3.97, 12.89, 21.99], [-6.11, 11.26, 24.49], [-0.02, 0.06, 24.56], [-3.96, 12.7, 24.84], [1.68, 6.49, 24.55], [-2.0, 8.48, 6.88], [0.01, 6.0, 6.88], [0.0, 1.61, 7.26], [-2.0, 3.52, 7.23], [0.0, 1.72, 9.91], [-2.0, 7.89, 9.98], [-2.0, 3.64, 9.98], [-0.0, 5.49, 10.16], [-2.0, 3.63, 12.76], [0.0, 1.19, 12.94], [0.0, 5.49, 12.94], [-2.0, 7.36, 13.13], [0.0, 5.49, 15.68], [-2.0, 3.04, 15.87], [-2.0, 7.35, 15.87], [0.0, 0.6, 16.05], [-2.0, 7.34, 18.61], [0.0, 4.9, 18.79], [0.0, 0.59, 18.79], [-2.0, 2.46, 18.97], [0.02, 0.61, 21.54], [-2.0, 6.81, 21.78], [-1.98, 2.47, 21.7], [-0.05, 4.35, 21.85], [-1.89, 2.58, 24.65], [-0.02, 8.78, 24.85], [-0.1, 4.63, 24.65], [-2.31, 6.23, 24.94], [-6.46, 9.82, 44.14], [0.93, 9.21, 44.14], [-7.36, 8.29, 44.32], [0.33, 7.54, 44.32], [-1.05, 2.41, 42.79], [3.6, 8.17, 42.79], [2.14, 9.33, 42.75], [2.81, 6.47, 42.75], [-6.56, 9.95, 41.17], [1.1, 9.23, 41.17], [-7.37, 8.25, 41.19], [0.31, 7.53, 41.19], [-1.06, 2.41, 39.61], [3.6, 8.15, 39.61], [2.14, 9.33, 39.62], [2.8, 6.46, 39.62], [-6.57, 9.95, 38.05], [1.1, 9.23, 38.05], [-7.36, 8.25, 38.05], [0.31, 7.53, 38.05], [-1.07, 2.41, 36.48], [3.6, 8.15, 36.48], [2.14, 9.33, 36.48], [2.81, 6.46, 36.48], [-6.57, 9.95, 34.91], [1.1, 9.23, 34.91], [-7.36, 8.25, 34.91], [0.31, 7.53, 34.91], [-1.07, 2.41, 33.34], [3.6, 8.15, 33.34], [2.14, 9.33, 33.34], [2.81, 6.46, 33.34], [-6.57, 9.95, 31.8], [1.09, 9.23, 31.76], [-7.35, 8.25, 31.81], [0.31, 7.52, 31.75], [-1.1, 2.41, 30.16], [3.56, 8.15, 30.3], [2.08, 9.32, 30.17], [2.78, 6.44, 30.25], [-6.6, 9.91, 28.72], [1.04, 9.2, 28.54], [-7.32, 8.23, 28.81], [0.33, 7.45, 28.48], [-1.1, 2.19, 27.06], [3.47, 8.07, 27.47], [2.12, 9.17, 27.06], [-4.97, 14.99, 27.16], [-4.46, 14.13, 44.14], [-1.07, 4.9, 44.14], [-5.36, 12.6, 44.32], [-1.67, 3.24, 44.32], [0.95, 6.72, 42.79], [1.6, 3.86, 42.79], [0.14, 5.03, 42.75], [0.81, 2.16, 42.75], [-4.56, 14.26, 41.17], [-0.9, 4.92, 41.17], [-5.37, 12.56, 41.19], [-1.69, 3.22, 41.19], [0.94, 6.72, 39.61], [1.6, 3.85, 39.61], [0.14, 5.02, 39.62], [0.8, 2.15, 39.62], [-4.57, 14.25, 38.05], [-0.9, 4.92, 38.05], [-5.36, 12.56, 38.05], [-1.69, 3.23, 38.05], [0.93, 6.72, 36.48], [1.6, 3.85, 36.48], [0.14, 5.02, 36.48], [0.81, 2.15, 36.48], [-4.57, 14.25, 34.91], [-0.9, 4.92, 34.91], [-5.36, 12.56, 34.91], [-1.69, 3.23, 34.91], [0.93, 6.72, 33.34], [1.6, 3.85, 33.34], [0.14, 5.02, 33.34], [0.81, 2.15, 33.34], [-4.57, 14.25, 31.79], [-0.9, 4.92, 31.76], [-5.36, 12.56, 31.78], [-1.7, 3.22, 31.76], [0.91, 6.71, 30.15], [1.56, 3.84, 30.25], [0.1, 5.01, 30.16], [0.76, 2.15, 30.26], [-4.53, 14.2, 28.71], [-0.87, 4.92, 28.51], [-5.42, 12.55, 28.68], [-1.72, 3.22, 28.53], [1.22, 6.53, 26.97], [1.44, 3.61, 27.26], [0.23, 4.93, 26.94], [0.7, 1.99, 27.19], [-1.46, 7.67, 44.14], [-6.07, 7.06, 44.14], [-2.36, 6.14, 44.32], [-2.67, 14.0, 44.32], [-4.05, 8.87, 42.79], [-3.4, 6.01, 42.79], [-4.86, 7.18, 42.75], [-0.19, 12.93, 42.75], [-1.56, 7.8, 41.17], [-5.9, 7.08, 41.17], [-2.37, 6.1, 41.19], [-2.69, 13.99, 41.19], [-4.06, 8.87, 39.61], [-3.4, 6.0, 39.61], [-4.86, 7.18, 39.62], [-0.2, 12.92, 39.62], [-1.57, 7.79, 38.05], [-5.9, 7.08, 38.05], [-2.36, 6.1, 38.05], [-2.69, 13.99, 38.05], [-4.07, 8.87, 36.48], [-3.4, 6.0, 36.48], [-4.86, 7.17, 36.48], [-0.19, 12.92, 36.48], [-1.57, 7.79, 34.91], [-5.9, 7.08, 34.91], [-2.36, 6.1, 34.91], [-2.69, 13.99, 34.91], [-4.07, 8.87, 33.34], [-3.4, 6.0, 33.34], [-4.86, 7.17, 33.34], [-0.19, 12.92, 33.34], [-1.56, 7.79, 31.76], [-5.89, 7.07, 31.79], [-2.36, 6.1, 31.77], [-2.69, 13.99, 31.78], [-4.03, 8.89, 30.28], [-3.35, 6.01, 30.17], [-4.81, 7.19, 30.28], [-0.15, 12.92, 30.16], [-1.52, 7.82, 28.52], [-5.87, 7.08, 28.74], [-2.32, 6.11, 28.56], [-2.66, 14.03, 28.73], [-3.97, 8.74, 27.48], [-3.41, 6.04, 27.04], [-4.81, 7.21, 27.24], [-0.21, 12.95, 26.95], [0.54, 11.98, 44.14], [-4.07, 11.37, 44.14], [-0.36, 10.45, 44.32], [-4.67, 9.7, 44.32], [-2.05, 13.18, 42.79], [-1.4, 10.32, 42.79], [-2.86, 11.49, 42.75], [-2.19, 8.62, 42.75], [0.44, 12.1, 41.17], [-3.9, 11.38, 41.17], [-0.37, 10.41, 41.19], [-4.69, 9.68, 41.19], [-2.06, 13.18, 39.61], [-1.4, 10.31, 39.61], [-2.86, 11.48, 39.62], [-2.2, 8.61, 39.62], [0.43, 12.1, 38.05], [-3.9, 11.38, 38.05], [-0.36, 10.4, 38.05], [-4.69, 9.69, 38.05], [-2.07, 13.18, 36.48], [-1.4, 10.31, 36.48], [-2.86, 11.48, 36.48], [-2.19, 8.61, 36.48], [0.43, 12.1, 34.91], [-3.9, 11.38, 34.91], [-0.36, 10.4, 34.91], [-4.69, 9.69, 34.91], [-2.07, 13.18, 33.34], [-1.4, 10.31, 33.34], [-2.86, 11.48, 33.34], [-2.19, 8.61, 33.34], [0.44, 12.11, 31.76], [-3.89, 11.4, 31.78], [-0.37, 10.41, 31.75], [-4.69, 9.71, 31.8], [-2.02, 13.17, 30.24], [-1.39, 10.31, 30.16], [-2.85, 11.49, 30.2], [-2.16, 8.6, 30.17], [0.42, 12.12, 28.53], [-3.92, 11.47, 28.63], [-0.41, 10.44, 28.51], [-4.71, 9.77, 28.75], [-2.02, 13.42, 27.11], [-1.7, 10.53, 27.07], [-3.04, 11.82, 27.0], [-2.24, 8.8, 27.08]], "largest_force_eV_per_A": 0.041}, "run_times": ["structure search with the learned potential PET-MAD and D3 (276 atoms): 848 s on 16 vCPUs (AMD EPYC).", "r²SCAN+rVV10 potentials and edges of a bulk crystal in our DFT code, 2 runs (4 atoms): 4 to 6 s each on 16 vCPUs (AMD EPYC).", "HSE06 band edges of a bulk crystal in our DFT code (4 atoms): 18 s on 16 vCPUs (AMD EPYC).", "HSE06 band edges of a bulk crystal in our DFT code (4 atoms): 8 s on 16 vCPUs (Intel Xeon).", "r²SCAN+rVV10 relaxation of a slab in our DFT code, 3 runs (84 to 276 atoms): 98 to 475 s each on 16 vCPUs (Intel Xeon).", "r²SCAN+rVV10 single point of a slab in our DFT code, 3 runs (84 to 276 atoms): 90 to 426 s each on 16 vCPUs (Intel Xeon)."]}